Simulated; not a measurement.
{"reaction": "TaH2(CH3O)Cp2 + CH3OH → TaH(CH3O)2Cp2 + H2", "what": "Protolysis in the gas: the CH3O of CH3OH takes the place of H on Ta, and that leaves with its H.", "abbreviations": {"Cp": "cyclopentadienyl, C5H5"}, "about": "One reaction of two uncharged molecules in the gas. The first is a precursor for atomic layer or chemical vapour deposition, a fragment of one or the product of its earlier exchanges, and the other a co-reactant, etchant, by-product or radical that it may meet. Such reactions run where doses overlap, and are only analogues of those on a surface. The reaction was listed by rule, so the same pair may react faster in another way, and its molecules may never have been made. Each is taken as a monomer, though some, such as BH3 and many of Al's, dimerise. Formulas show which atoms are joined, and no multiple bonds.", "method": {"program": "PySCF 2.15.1, in Gaussian basis sets with density fitting. Elements beyond Kr have scalar-relativistic core potentials, and lighter ones no relativity.", "search": "The learned potential OrbMol-v2 searched each molecule's shapes, conformers and spins. It sought the path from random guesses with the bonds half made, and by drawing the free molecules together, and followed each saddle down on both sides. Isomers of one complex are taken to interconvert freely.", "structures": "The lowest few forms of each molecule and the lowest path's saddles were relaxed in ωB97X-D3(BJ), in def2-TZVP with def2-SVP on C and H. So were that path's intermediates, and the reactants' complex and the deepest one where the potential binds them by over 34 kJ/mol, in one whole spin. That functional also gave the harmonic vibrations (by finite differences), the dipoles, the Mayer bond orders and the Hirshfeld charges, whose free atoms are spherical, spin-restricted Hartree–Fock ones.", "energies": "Single points on those structures in def2-TZVPD, with no counterpoise correction. ωB97M-V is the main method, and each molecule has the spin that is lowest in it. Open shells are unrestricted, and so is a singlet saddle, pair's complex or molecule with a partly filled d shell, where ωB97X-D3(BJ) finds that lower. Those states were tested for stability only in that functional, from which the others start. The d⁰ molecules of Cr, Ru and Os were tested too, unless a doubt says otherwise, but are taken as open shells only where all four functionals prefer that by 8 kJ/mol or more, since exact exchange favours it. Other singlet molecules are restricted and untested. r²SCAN has no exact exchange, and usually puts barriers too low. Spin–orbit coupling is left out, but for the levels of free O, OH and halogen atoms, which are from separate first-order PBE0 runs in our DFT code.", "thermal_terms": "Ideal gases at 1 bar, of rigid rotors with unscaled harmonic vibrations, each in one conformer. The entropy of modes under about 100 cm⁻¹ is damped by Grimme's formula. All the methods share these terms.", "rates": "Transition-state theory from the free reactants over each saddle, with Eckart's tunnelling. That is in series with their meeting, as hard spheres 5 Å across, and with the products' parting, by detailed balance with such a meeting (or for a single product, with its falling apart at kT/h). They're forward rates, in the limit of high pressure, with any complex in a steady state. An error of 10 kJ/mol changes one eightfold at 300 °C. The shared entropies' error can be tenfold too, and isn't in the spread."}, "known_errors": ["Against measurements on small molecules, ωB97M-V missed three of our five marks. Its reaction enthalpies are off by 7 kJ/mol on average (8%) in 27 cases with no transition metal, which passed, and by 20 (24%) in 14 with one, which missed. Its 16 rates of abstraction are off threefold on average, which passed. Its 12 other rates are off twentyfold, and their changes between like cases by 106%, which missed. The worst are its only two of transition metals: Ti(NMe2)4 with NH3 is ten million times too slow, for no known reason, and Fe(CO)4 with H2, which changes spin, 20,000 times too fast. Its 20 activation energies are off by 7 kJ/mol (42%), which missed. In that order CCSD(T), which lacks that Ti case, is off by 6%, 16%, elevenfold, eightfold and 21%. Four more cases have no calculated rate. Nearly all the rates are of silanes and germanes, and none is of Mo, W, Ru, Rh or Ir, nor of an exchange between centres, a silylation, an addition to an oxo or a transfer of O.", "In 47 random cases with a rate, most of them small, a separate search from other random starts gave one over ten times higher in 1 (2%), by 300,000 times, and over ten times lower in 2.", "DFT refines only the potential's lowest saddle for a stage, unless that fails. "], "molecules": {"TaH2(CH3O)Cp2": {"spin": "singlet", "reacting_bonds": ["Ta–H 1.76 Å, order 0.94"], "charges_e": ["Ta +0.41"], "dipole_D": 2.56, "symmetry_number": 1}, "CH3OH": {"spin": "singlet", "reacting_bonds": ["H–O 0.96 Å, order 0.98"], "dipole_D": 1.78, "symmetry_number": 1}, "TaH(CH3O)2Cp2": {"spin": "singlet", "reacting_bonds": ["Ta–O 1.99 Å, order 0.96"], "charges_e": ["Ta +0.55"], "dipole_D": 2.81, "symmetry_number": 1}, "H2": {"spin": "singlet", "reacting_bonds": ["H–H 0.76 Å, order 1.00"], "dipole_D": 0.0, "symmetry_number": 2}}, "reaction_enthalpy_at_298_K_kJ_mol": {"ωB97M-V": -46.9, "PW6B95-D3(BJ)": -52.7, "PBE0-D3(BJ)": -40.5, "r²SCAN-D4": -62.8, "range": "22.3 kJ/mol, 44% of their mean size", "signs": "agree"}, "of_which_zero_point_kJ_mol": -17.1, "reaction_entropy_at_298_K_J_mol_K": -52.0, "ωB97M-V_reaction_free_energy_at_1_bar_kJ_mol": {"100 °C": -27.3, "200 °C": -22.2, "300 °C": -17.4, "400 °C": -12.8}, "paths": [{"whole_spin": "singlet", "tries": 224, "path": "The lowest found. A lower one may exist.", "stages": [{"saddle_between": "the reactants' complex and the products' complex, by descents on the potential, whose saddle is like this one", "imaginary_mode_cm-1": "1070i", "enthalpy_over_the_free_reactants_at_298_K_kJ_mol": {"ωB97M-V": 85.5, "PW6B95-D3(BJ)": 93.5, "PBE0-D3(BJ)": 84.1, "r²SCAN-D4": 61.6, "range": "31.9 kJ/mol, 39% of their mean size", "signs": "agree"}, "of_which_zero_point_kJ_mol": -9.9, "entropy_at_298_K_J_mol_K": -159.9, "parting": ["Ta–H 1.95 Å, order 0.55", "H–O 1.25 Å, order 0.37"], "forming": ["Ta–O 2.16 Å, order 0.55", "H–H 1.00 Å, order 0.38"], "other_bonds_between_the_two": ["Ta–H 2.01 Å, order 0.23"], "charge_on_the_first_reactants_atoms_e": 0.03, "structure_Å": "Ta 0.00 0.00 0.00; C 2.56 -0.98 -1.38; H 3.04 0.00 -1.54; H 2.99 -1.43 -0.47; H 2.77 -1.64 -2.24; O 1.17 -0.82 -1.25; C -1.62 -0.23 -1.79; H -1.24 -0.11 -2.80; C -1.64 -1.44 -1.05; H -1.28 -2.41 -1.39; C -2.13 -1.15 0.26; H -2.26 -1.87 1.06; C -2.41 0.24 0.31; H -2.76 0.79 1.18; C -2.08 0.81 -0.95; H -2.13 1.87 -1.21; C 0.76 2.11 -0.56; H 1.78 2.08 -0.15; C 0.65 2.23 -2.02; H 1.20 1.61 -2.74; C -0.22 3.24 -2.33; H -0.53 3.54 -3.34; C -0.69 3.84 -1.09; H -1.40 4.67 -1.03; C -0.10 3.20 -0.04; H -0.24 3.42 1.02; H 0.24 -1.33 1.15; H 1.67 0.17 0.99; C -0.54 0.31 3.12; H 0.16 -0.51 3.38; H -0.56 1.04 3.94; H -1.54 -0.13 3.01; O -0.14 0.96 1.93; H 1.02 0.62 1.62"}], "lowest_complexes_found": [{"what": "the reactants' complex", "enthalpy_over_the_free_reactants_at_298_K_kJ_mol": {"ωB97M-V": -46.6, "PW6B95-D3(BJ)": -43.2, "PBE0-D3(BJ)": -45.5, "r²SCAN-D4": -44.1, "range": "3.4 kJ/mol, 8% of their mean size", "signs": "agree"}, "entropy_at_298_K_J_mol_K": -150.7, "parting": ["Ta–H 1.76 Å, order 0.93", "H–O 0.99 Å, order 0.90"], "forming": ["Ta–O 3.74 Å, order 0.06", "H–H 3.95 Å, order 0.00"], "charge_on_the_first_reactants_atoms_e": 0.1}, {"what": "the products' complex", "enthalpy_over_the_free_reactants_at_298_K_kJ_mol": {"ωB97M-V": -50.7, "PW6B95-D3(BJ)": -56.6, "PBE0-D3(BJ)": -43.9, "r²SCAN-D4": -64.5, "range": "20.6 kJ/mol, 38% of their mean size", "signs": "agree"}, "entropy_at_298_K_J_mol_K": -143.6, "parting": ["Ta–H 4.30 Å, order 0.00", "H–O 2.43 Å, order 0.00"], "forming": ["Ta–O 2.00 Å, order 0.93", "H–H 0.76 Å, order 0.97"], "charge_on_the_first_reactants_atoms_e": 0.23}]}], "rates": {"°C": [100, 200, 300, 400], "log10_rate_constant_cm3_per_molecule_and_s": {"ωB97M-V": [-26.5, -24.0, -22.3, -21.0], "PW6B95-D3(BJ)": [-27.6, -24.8, -23.0, -21.7], "PBE0-D3(BJ)": [-26.3, -23.8, -22.1, -20.9], "r²SCAN-D4": [-23.1, -21.3, -20.1, -19.2], "range": [4.5, 3.5, 2.9, 2.5]}, "ωB97M-V_log10_chance_per_collision": [-17.1, -14.6, -13.0, -11.8], "ωB97M-V_limited_at_300_°C_by": "a saddle", "ωB97M-V_tunnelling_factor_at_the_highest_saddle": [2.3, 1.6, 1.4, 1.3]}, "doubts": ["Some of these results are doubtful; see the notes after them."], "notes_on_the_results": {"doubts": ["On the potential the singlet saddle's descent towards the reactants stops in a strained form, about 32 kJ/mol over them. The way between the two wasn't sought, so the barrier may be higher."]}, "run_times": ["search over shapes, conformers and spins, with the learned potential OrbMol-v2, 2 runs (28 to 32 atoms): 235 to 248 s each on 16 vCPUs (AMD EPYC).", "ωB97X-D3(BJ) relaxations and vibrations, and single points in four functionals, in PySCF, 2 runs (28 to 32 atoms): 3,989 to 12,156 s each on 16 vCPUs (AMD EPYC).", "search over shapes, conformers and spins, with the learned potential OrbMol-v2, 2 runs (2 to 6 atoms): 12 s each on 4 vCPUs (AMD EPYC, Intel Xeon).", "ωB97X-D3(BJ) relaxations and vibrations, and single points in four functionals, in PySCF, 2 runs (2 to 6 atoms): 8 to 31 s each on 4 vCPUs (AMD EPYC).", "search for a reaction's path, with the learned potential OrbMol-v2, 2 runs (34 atoms): 1,277 to 2,136 s each on 16 vCPUs (AMD EPYC, Intel Xeon).", "ωB97X-D3(BJ) saddle search and vibrations, and single points in four functionals, in PySCF (34 atoms): 6,537 s on 16 vCPUs (Intel Xeon).", "ωB97X-D3(BJ) relaxation of a complex, its vibrations, and single points in four functionals, in PySCF, 2 runs (34 atoms): 7,049 to 8,082 s each on 16 vCPUs (Intel Xeon)."]}